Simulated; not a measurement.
{"material": "R-3c Al₆Ge₅(10-11) on Pnnm RuP₂(010)", "family": "junctions of semiconductors and insulators", "design": {"substrate": "RuP2", "film": "Al6Ge5", "fit": 1}, "method": "One abrupt interface between two stoichiometric slabs in vacuum, at 0 K, with the film strained to the substrate. Indices are on the axes of each space group's standard setting. Each crystal was relaxed beforehand in r²SCAN+rVV10 in VASP. The learned potential PET-MAD ranked its faces and endings, and with D3 chose the arrangement, and but for magnetic metals and some other magnets set the film's thinning and inner displacements and each slab's far face, which DFT holds as they are. r²SCAN+rVV10 in our DFT code (PAW, 480 eV, dipole correction) relaxed up to 6 Å on each side of the interface, and the same atoms of each slab alone, for up to three pairs of endings. The values are those of the pair with the highest work of separation less the cost of its two cuts, which is the potential's less what the bare slabs gain in DFT. That pair's bare film is then compared, by its shape, with a table, made once beforehand, of the substrates that this library's calculations relaxed for the same cut of its face. Here the most like of them lies clearly above the lowest in a cell that tiles this one, of those with no more paired anions. So the film is also started from that lowest slab, strained to fit, and relaxed and run in the same way as the search's. It ends 0.29 J/m² lower, so the work of separation, the film's bare levels and the dipole are that film's. The field that carries the film's band edges to the interface in the joined cell is still fitted with the search's own film. Band edges are those of the unstrained bulk crystals in HSE06, plus any spin–orbit shift, lined up by the atoms' potentials in each slab's middle, and followed to the interface along any field there. The spin–orbit shifts of RuP₂ and Al₆Ge₅ are from r²SCAN in VASP.", "check_against_measurements": {"summary": "The valence offsets were compared with published measurements on 103 pairs, whatever face was measured, and the conduction offsets on 40, many of them derived from measured gaps. They were 0.91 and 0.93 eV off (root mean square). Half of the valence offsets were within 0.38 eV, but 19 missed by over 1 eV, and the worst by 3.9 eV. Sorted afterwards, those with a face that is said to be made neutral by a partly filled plane, or with a warning of a field, did no better than predicting no change, and those with a gap of over 6 eV were about 1.2 eV off. The work and the dipole are unchecked. About a fifth of the library was added after this comparison: most of its magnets, ordered alloys and semimetals, every crystal of over 24 atoms, and those with Pr, Nd or a noble gas.", "properties": {"valence offset": {"bar": "missed, with a mean error in a change of 0.92 eV, against a bar of 0.35 and 1.76 for predicting no change", "least_change_taken_as_resolved": "0.95 eV"}, "conduction offset": {"bar": "missed, with a mean error in a change of 0.70 eV, against a bar of 0.35 and 1.42 for predicting no change", "least_change_taken_as_resolved": "0.95 eV"}}}, "warnings": ["Nothing tests how far the two crystals would react in time, or whether this interface could be grown. Other faces, endings or oxygen contents can give very different values."], "caution": "Some of these results are doubtful; see the notes after them.", "substrate": {"formula": "RuP2", "space_group": "Pnnm", "lattice_lengths_A": [5.105, 5.891, 2.889], "face": "(010)", "cells_in_the_ending": 1, "outer_planes_before_relaxing": "P, Ru at 0.7 Å, P at 1.5 Å, P at 2.9 Å", "on_the_relaxed_bare_face": "each element's outermost atom lies at a depth of 0.0 Å for P and 0.9 Å for Ru", "hse06_gap_eV": 1.04, "r2scan_rvv10_gap_without_spin_orbit_coupling_eV": 0.61, "spin_orbit_coupling_included": true, "bare_ionisation_energy_eV": 6.23, "bare_electron_affinity_eV": 5.19}, "film": {"formula": "Al6Ge5", "space_group": "R-3c", "lattice_lengths_A": [11.421, 11.421, 11.629], "face": "(10-11)", "cells_in_the_ending": 1, "outer_planes_before_relaxing": "Al, AlGe at 0.8 Å, AlGe at 1.3 Å, Ge at 2.0 Å (the cut goes through a plane of Al₂, and leaves it partly filled, with Al)", "on_the_relaxed_bare_face": "each element's outermost atom lies at a depth of 0.0 Å for Ge and 0.3 Å for Al", "note": "The lattice lengths are the unstrained crystal's, and the bare levels the strained film's.", "hse06_gap_eV": 0.79, "r2scan_rvv10_gap_without_spin_orbit_coupling_eV": 0.7, "spin_orbit_coupling_included": true, "bare_ionisation_energy_eV": 4.75, "bare_electron_affinity_eV": 3.96}, "fit": "1 cell of Al₆Ge₅(10-11) on 4 of RuP₂(010), with [01-1-1] along [102], in 59.0 Å² and 162 atoms; the film is strained by +1.2% and +0.3% in the plane and −0.5% along its normal", "values": {"valence_offset_eV": 0.84, "conduction_offset_eV": 0.59, "work_of_separation_J_per_m2": 1.71, "shortest_distance_across_A": 2.37, "interface_dipole_eV": -0.64, "alignment": "staggered (type II), with the lower conduction edge in RuP₂ and the higher valence edge in Al₆Ge₅"}, "standard_errors": {"valence_offset_eV": 0.2, "conduction_offset_eV": 0.2, "interface_dipole_eV": 0.2}, "definitions": {"valence_offset_eV": "The film's valence edge less the substrate's.", "conduction_offset_eV": "The film's conduction edge less the substrate's.", "work_of_separation_J_per_m2": "The energy to part the interface into two relaxed slabs, with the film still strained.", "shortest_distance_across_A": "The shortest distance between an atom of the substrate and one of the film.", "interface_dipole_eV": "How far joining raises the film's levels against the substrate's, from where a common vacuum level puts them.", "standard_errors": "Rough allowances for tied endings, a field in a slab, charge in r²SCAN's bands or a semimetal's gap on the k-mesh. They aren't statistical, and leave out the method's own error."}, "search": ["the learned potential PET-MAD, with D3's dispersion, relaxed 32 placings, and has a work of separation of 2.19 J/m² for this one, against its own bare slabs", "RuP₂ ends, before relaxing and in one cell of its face, in P, Ru at 0.7 Å, P at 1.5 Å, P at 2.9 Å", "Al₆Ge₅ ends, before relaxing and in one cell of its face, in Al, AlGe at 0.8 Å, AlGe at 1.3 Å, Ge at 2.0 Å (the cut goes through a plane of Al₂, and leaves it partly filled, with Al)"], "other_endings": [], "bonding": "shortest distance across 2.37 Å (Al–P, the film's atom first); contacts within 1.17 times their covalent radii and 0.7 Å of both atoms' shortest: Al–P 6.8 per nm² at 2.37–2.46 Å, Ge–Ru 6.8 per nm² at 2.60–3.03 Å, Al–Ru 3.4 per nm² at 2.64–2.77 Å", "structure": {"cell_A": [[5.778, 5.105, 0.0], [-5.778, 5.105, 0.0], [0.0, 0.0, 57.6]], "symbols": "P Ru P P Ru P P Ru P P Ru P P Ru P P Ru P P Ru P P Ru P P Ru P P Ru P P Ru P P Ru P P Ru P P Ru P P Ru P P Ru P P Ru P P Ru P P Ru P P Ru P P Ru P P Ru P P Ru P P Ru P P Ru P P Ru P P Ru P P Ru P P Ru P P Ru P P Ru P P Ru P Al Al Ge Ge Al Ge Al Ge Ge Al Al Al Al Ge Ge Al Ge Al Ge Ge Al Al Al Al Ge Ge Al Ge Al Ge Ge Al Al Al Al Ge Ge Al Ge Al Ge Ge Al Al Al Al Ge Ge Al Ge Al Ge Ge Al Al Al Al Ge Ge Al Ge Al Ge Ge Al Al", "substrate_atoms": 96, "positions_from_the_learned_potential_A": [[2.89, 4.3, 6.54], [-1.45, 7.69, 7.34], [-2.89, 5.96, 7.99], [-1.44, 8.49, 9.43], [-2.89, 5.11, 10.2], [-1.44, 6.82, 10.92], [2.89, 4.28, 12.38], [-1.44, 7.66, 13.13], [-2.89, 5.93, 13.87], [-1.44, 8.48, 15.33], [-2.89, 5.1, 16.07], [-1.44, 6.83, 16.82], [2.89, 4.28, 18.27], [-1.44, 7.66, 19.02], [-2.89, 5.93, 19.76], [-1.44, 8.48, 21.22], [-2.89, 5.1, 21.96], [-1.44, 6.83, 22.71], [2.89, 4.28, 24.18], [-1.45, 7.66, 24.92], [-2.9, 5.94, 25.64], [-1.46, 8.52, 27.09], [-2.91, 5.18, 27.8], [-1.44, 6.85, 28.53], [-0.0, 4.3, 6.54], [1.44, 2.59, 7.34], [0.0, 0.86, 7.99], [1.45, 3.39, 9.43], [0.0, 0.0, 10.2], [1.45, 1.72, 10.92], [-0.0, 4.28, 12.38], [1.44, 2.55, 13.13], [0.0, 0.83, 13.87], [1.44, 3.38, 15.33], [0.0, 0.0, 16.07], [1.44, 1.72, 16.82], [-0.0, 4.28, 18.27], [1.44, 2.55, 19.02], [0.0, 0.83, 19.76], [1.44, 3.38, 21.22], [0.0, 0.0, 21.96], [1.44, 1.72, 22.71], [-0.0, 4.28, 24.17], [1.44, 2.57, 24.9], [0.0, 0.83, 25.65], [1.44, 3.46, 27.04], [-0.04, 0.05, 27.85], [1.43, 1.82, 28.46], [-0.0, 9.4, 6.54], [1.44, 7.69, 7.34], [0.0, 5.96, 7.99], [1.45, 8.49, 9.43], [0.0, 5.11, 10.2], [1.45, 6.82, 10.92], [-0.0, 9.38, 12.38], [1.44, 7.66, 13.13], [0.0, 5.93, 13.87], [1.44, 8.48, 15.33], [0.0, 5.1, 16.07], [1.44, 6.83, 16.82], [-0.0, 9.38, 18.27], [1.44, 7.66, 19.02], [0.0, 5.93, 19.76], [1.44, 8.48, 21.22], [0.0, 5.1, 21.96], [1.44, 6.83, 22.71], [-0.0, 9.38, 24.17], [1.44, 7.67, 24.9], [0.0, 5.94, 25.66], [1.44, 8.54, 27.04], [0.02, 5.18, 27.79], [1.45, 6.9, 28.47], [-2.89, 4.3, 6.54], [-1.45, 2.59, 7.34], [2.89, 5.96, 7.99], [-1.44, 3.39, 9.43], [2.89, 5.11, 10.2], [-1.44, 1.72, 10.92], [-2.89, 4.28, 12.38], [-1.44, 2.55, 13.13], [2.89, 5.93, 13.87], [-1.44, 3.38, 15.33], [2.89, 5.1, 16.07], [-1.44, 1.72, 16.82], [-2.89, 4.28, 18.27], [-1.44, 2.55, 19.02], [2.89, 5.93, 19.76], [-1.44, 3.38, 21.22], [2.89, 5.1, 21.96], [-1.44, 1.72, 22.71], [-2.89, 4.27, 24.16], [-1.45, 2.56, 24.9], [2.89, 5.94, 25.66], [-1.44, 3.48, 27.04], [2.92, 5.16, 27.83], [-1.43, 1.86, 28.46], [-3.99, 4.14, 50.69], [-0.59, 5.45, 50.56], [-0.22, 7.89, 51.06], [-1.74, 3.07, 50.77], [3.74, 3.73, 49.68], [-3.36, 6.55, 49.87], [-2.18, 4.56, 48.7], [4.06, 6.17, 49.08], [0.38, 5.02, 48.26], [0.21, 7.62, 48.5], [0.6, 0.64, 48.13], [1.81, 3.02, 47.75], [2.33, 6.41, 47.25], [-3.87, 3.88, 46.96], [-1.62, 8.28, 46.82], [-1.19, 4.3, 46.3], [0.07, 2.22, 45.93], [4.61, 5.17, 45.34], [-1.66, 6.37, 45.12], [2.1, 5.72, 44.79], [-3.48, 3.24, 44.59], [-3.97, 6.39, 44.17], [0.66, 3.79, 43.94], [0.17, 6.95, 43.52], [0.37, 9.57, 43.31], [-1.65, 3.82, 42.99], [3.64, 5.02, 42.77], [2.4, 2.87, 42.18], [-2.14, 5.82, 41.58], [-1.65, 1.93, 41.38], [0.38, 6.38, 41.05], [0.17, 9.0, 40.84], [0.66, 1.95, 40.42], [1.81, 4.45, 40.19], [2.31, 7.61, 39.77], [-3.68, 5.13, 39.57], [4.12, 4.48, 39.24], [-1.17, 5.69, 39.02], [0.07, 3.54, 38.44], [-1.17, 1.39, 37.85], [-1.66, 7.7, 37.63], [2.1, 7.05, 37.3], [-3.48, 4.56, 37.09], [1.81, 2.61, 36.68], [0.66, 5.12, 36.44], [0.17, 8.28, 36.02], [0.37, 0.69, 35.82], [-1.65, 5.14, 35.49], [3.64, 6.34, 35.28], [2.35, 4.19, 34.62], [-2.16, 7.14, 34.09], [-1.64, 3.27, 33.97], [0.23, 7.68, 33.51], [-5.47, 5.21, 33.38], [0.53, 3.25, 32.75], [1.66, 5.73, 32.62], [-3.48, 3.42, 32.32], [-3.54, 6.47, 32.09], [4.11, 5.97, 32.04], [-1.17, 7.17, 31.03], [0.19, 4.91, 30.62], [-1.26, 2.83, 30.61], [4.25, 4.54, 30.09], [-2.83, 4.8, 30.34], [2.04, 3.24, 30.22], [0.82, 8.67, 29.88]], "relaxed_positions_A": [[2.89, 4.3, 6.54], [-1.45, 7.69, 7.34], [-2.89, 5.96, 7.99], [-1.44, 8.49, 9.43], [-2.89, 5.11, 10.2], [-1.44, 6.82, 10.92], [2.89, 4.28, 12.38], [-1.44, 7.66, 13.13], [-2.89, 5.93, 13.87], [-1.44, 8.48, 15.33], [-2.89, 5.1, 16.07], [-1.44, 6.83, 16.82], [2.89, 4.28, 18.27], [-1.44, 7.66, 19.02], [-2.89, 5.93, 19.76], [-1.44, 8.48, 21.22], [-2.89, 5.1, 21.96], [-1.44, 6.83, 22.71], [2.91, 4.26, 24.17], [-1.45, 7.62, 24.93], [-2.93, 5.92, 25.68], [-1.45, 8.47, 27.14], [-3.1, 5.14, 27.86], [-1.43, 6.73, 28.55], [-0.0, 4.3, 6.54], [1.44, 2.59, 7.34], [0.0, 0.86, 7.99], [1.45, 3.39, 9.43], [0.0, 0.0, 10.2], [1.45, 1.72, 10.92], [0.0, 4.28, 12.38], [1.44, 2.55, 13.13], [0.0, 0.83, 13.87], [1.44, 3.38, 15.33], [0.0, 0.0, 16.07], [1.44, 1.72, 16.82], [0.0, 4.28, 18.27], [1.44, 2.55, 19.02], [0.0, 0.83, 19.76], [1.44, 3.38, 21.22], [0.0, 0.0, 21.96], [1.44, 1.72, 22.71], [0.01, 4.28, 24.16], [1.45, 2.56, 24.88], [-0.01, 0.84, 25.65], [1.47, 3.43, 27.03], [-0.08, 0.05, 27.86], [1.42, 1.8, 28.48], [-0.0, 9.4, 6.54], [1.44, 7.69, 7.34], [0.0, 5.96, 7.99], [1.45, 8.49, 9.43], [0.0, 5.11, 10.2], [1.45, 6.82, 10.92], [0.0, 9.38, 12.38], [1.44, 7.66, 13.13], [0.0, 5.93, 13.87], [1.44, 8.48, 15.33], [0.0, 5.1, 16.07], [1.44, 6.83, 16.82], [0.0, 9.38, 18.27], [1.44, 7.66, 19.02], [0.0, 5.93, 19.76], [1.44, 8.48, 21.22], [0.0, 5.1, 21.96], [1.44, 6.83, 22.71], [-0.02, 9.37, 24.17], [1.44, 7.66, 24.89], [0.04, 5.92, 25.7], [1.42, 8.52, 27.04], [0.23, 5.14, 27.85], [1.47, 6.9, 28.51], [-2.89, 4.3, 6.54], [-1.45, 2.59, 7.34], [2.89, 5.96, 7.99], [-1.44, 3.39, 9.43], [2.89, 5.11, 10.2], [-1.44, 1.72, 10.92], [-2.89, 4.28, 12.38], [-1.44, 2.55, 13.13], [2.89, 5.93, 13.87], [-1.44, 3.38, 15.33], [2.89, 5.1, 16.07], [-1.44, 1.72, 16.82], [-2.89, 4.28, 18.27], [-1.44, 2.55, 19.02], [2.89, 5.93, 19.76], [-1.44, 3.38, 21.22], [2.89, 5.1, 21.96], [-1.44, 1.72, 22.71], [-2.9, 4.28, 24.16], [-1.44, 2.58, 24.89], [2.91, 5.95, 25.66], [-1.44, 3.56, 27.07], [2.97, 5.16, 27.86], [-1.42, 1.9, 28.46], [-3.74, 4.28, 50.84], [-0.34, 5.59, 50.71], [0.03, 8.03, 51.21], [-1.49, 3.21, 50.92], [3.99, 3.87, 49.82], [-3.11, 6.68, 50.02], [-1.93, 4.7, 48.85], [4.31, 6.3, 49.22], [0.63, 5.16, 48.41], [0.46, 7.76, 48.65], [0.85, 0.78, 48.28], [2.06, 3.16, 47.9], [2.58, 6.54, 47.4], [-3.62, 4.02, 47.11], [-1.37, 8.42, 46.97], [-0.94, 4.44, 46.45], [0.32, 2.35, 46.08], [4.86, 5.31, 45.49], [-1.41, 6.51, 45.27], [2.35, 5.86, 44.94], [-3.23, 3.38, 44.74], [-3.72, 6.53, 44.32], [0.91, 3.93, 44.09], [0.42, 7.09, 43.67], [0.62, 9.71, 43.46], [-1.4, 3.96, 43.14], [3.89, 5.15, 42.92], [2.65, 3.0, 42.33], [-1.89, 5.96, 41.73], [-1.4, 2.06, 41.53], [0.63, 6.52, 41.2], [0.42, 9.13, 40.99], [0.91, 2.09, 40.57], [2.06, 4.59, 40.34], [2.56, 7.75, 39.92], [-3.43, 5.26, 39.72], [4.37, 4.62, 39.39], [-0.92, 5.83, 39.17], [0.32, 3.68, 38.59], [-0.92, 1.53, 38.0], [-1.41, 7.84, 37.78], [2.35, 7.19, 37.45], [-3.23, 4.7, 37.24], [2.06, 2.75, 36.83], [0.91, 5.26, 36.59], [0.42, 8.42, 36.17], [0.62, 0.82, 35.97], [-1.4, 5.28, 35.64], [3.89, 6.48, 35.43], [2.61, 4.3, 34.77], [-1.94, 7.2, 34.09], [-1.38, 3.4, 34.16], [0.44, 7.86, 33.64], [-5.34, 5.35, 33.51], [0.62, 3.33, 32.74], [1.86, 5.81, 32.85], [-3.22, 3.48, 32.53], [-3.44, 6.6, 32.12], [4.25, 6.16, 32.08], [-1.23, 7.21, 30.96], [0.29, 5.1, 30.88], [-1.19, 3.02, 30.57], [4.31, 4.66, 30.14], [-2.98, 4.79, 30.44], [2.0, 3.59, 29.93], [0.8, 8.75, 29.83]], "largest_force_eV_per_A": 0.065}, "notes_on_the_results": {"warnings": ["Al₆Ge₅'s bare levels, and so the dipole, are those of its partly filled plane, and may be far from a real surface's. So may the line-up, where the crystals hardly bond.", "In r²SCAN's narrower gaps the two crystals' bands overlap, so charge that passes between them may make the offsets too small.", "The joined cell has rearranged, moving an atom of Al in Al₆Ge₅ by 2.7 Å, and another search could end elsewhere.", "Alone, the slab of Al₆Ge₅ has rearranged, moving an atom of Al by 2.1 Å. Its bare levels are that slab's, and the work is measured against it.", "The joined cell is the search's own, and wasn't started again from the lower bare film, so it may not be the lowest. A lower one would have a higher work, and could have another line-up and dipole.", "The comparison with measurements had each search's own bare slabs and joined cell, so it doesn't test a work that is found this way."]}, "run_times": ["structure search with the learned potential PET-MAD and D3 (162 atoms): 287 s on 16 vCPUs (Intel Xeon).", "r²SCAN+rVV10 potentials and edges of a bulk crystal in our DFT code, 2 runs (6 to 22 atoms): 6 to 7 s each on 16 vCPUs (AMD EPYC).", "HSE06 band edges of a bulk crystal in our DFT code (6 atoms): 5 s on 16 vCPUs (AMD EPYC).", "HSE06 band edges of a bulk crystal in our DFT code (22 atoms): 8 s on 60 vCPUs (AMD EPYC).", "r²SCAN+rVV10 relaxation of a slab in our DFT code, 3 runs (66 to 162 atoms): 43 to 536 s each on 16 vCPUs (AMD EPYC, Intel Xeon).", "r²SCAN+rVV10 single point of a slab in our DFT code, 3 runs (66 to 162 atoms): 63 to 901 s each on 16 vCPUs (Intel Xeon).", "r²SCAN+rVV10 relaxation of the film that starts from the table's slab in our DFT code (66 atoms): 119 s on 16 vCPUs (Intel Xeon).", "r²SCAN+rVV10 single point of the film that starts from the table's slab in our DFT code (66 atoms): 100 s on 16 vCPUs (Intel Xeon).", "HSE06 band edges of RuP₂, at listed points and over the zone, in our DFT code (6 atoms): 15 s on 16 vCPUs (Intel Xeon).", "HSE06 band edges of Al₆Ge₅, at listed points and over the zone, in our DFT code (22 atoms): 22 s on 16 vCPUs (AMD EPYC)."]}